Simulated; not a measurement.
{"property": "nucleation of a metal on a surface: a small cluster, flat against heaped", "metal": "Ir", "atoms": 4, "substrate": "bare IrO₂(110)", "series": ["Ir clusters on bare IrO₂(110), by the number of atoms", "Clusters of 4 atoms on bare IrO₂(110), by the metal", "Clusters of 4 Ir atoms, by the substrate"], "slab": "The slab was cut from the bulk crystal, with 3 trilayers. The lowest is held at the bulk's places. Its cell has 108 atoms. This thin slab shears by about 0.2 Å across its rows, which a thick one may not.", "method": "Plane-wave PAW DFT, with a dipole correction, a 3×3 k-mesh and 0.15 eV of Gaussian smearing, from which the energies are extrapolated to none. r²SCAN+rVV10 (cutoff 570 eV) chose the structures. RPBE (510 eV) and PBEsol (510 eV) relaxed those again wherever they give a value, with no wider search. All are on r²SCAN+rVV10's lattice. In the DFT code each final energy had a search for lower electronic states with collinear spins, which doesn't try every magnetic order. There is no spin–orbit, zero-point or thermal term, and no vibrations were calculated. The free atom is in each method's lowest state, which needn't be the real atom's.", "search": "The learned potentials PET-MAD-S v1.6.0 and PET-OMat-S v1.0.0 (with D3) and a third one relaxed 450 random, grown and altered starts, and any that split or came within 4.3 Å of its periodic image was dropped. r²SCAN+rVV10 at 450 eV on a 2×2 k-mesh shifted off Γ began to relax 19 of their low structures, and went on with 5, of which 2 had the full settings. A potential also chose some of the relaxations' steps, but every structure here ends on DFT's own forces (at most 0.06 eV/Å, or 0.08 in the other relaxed methods).", "definitions": "A cluster is heaped if an atom sits on top of others, or stands over 1.2 Å above one and clearly further from the slab, so an upright one counts. Any other is called flat, and can be tilted, puckered or even three-dimensional. Either may be a saddle. One under which a bond of the slab has parted counts apart, as reacted. Reactions, alloying and defects weren't searched for. But for their difference, the energies are of the lower of flat and heaped, and a positive binding is a gain.", "known_errors": "This method missed our own marks against measurements. In r²SCAN+rVV10, dimers' binding on metals had a median error of 47% (0.09 eV; always guessing the measured median gives 34%), too strong in 6 of 14, with the right sign in 10 of 11 changes over 0.1 eV. Lone atoms' binding, nearly all on metals, had a median error of 26% (0.53 eV; always guessing the measured median gives 15%), too strong in 21 of 26, with the right sign in 48 of 62 changes over 0.1 eV. Whether the flat cluster of six is the lower gave the observed wetting in 50 of 59 pairs, and wrongly said 'wets' in 9 and 'does not wet' in 0, while guessing that metals alone are wetted gets 50. No nitride, silica or passivated face was among these. A search of twice the effort from another seed, on 25 random pairs of this sort, ended over 0.1 eV lower for 8 of 129 structures and as much higher for 1 (by at most 1.2 eV, or 11% of that one's binding against free atoms). It found 6 forms that the first hadn't, and missed 3. With a denser mesh (and a metal one layer thicker) or a wider sheet, the binding per atom of 12 clusters of four against free atoms moved by at most 0.09 eV (2%). Heaped less flat moved by at most 0.11 eV (10% of its mean size), but for one case whose new search missed the lowest heap, by 2.0 eV.", "doubts": ["Some of these results are doubtful; see the notes after them."], "energies_eV": {"heaped less flat, for the whole cluster (positive if flat is lower)": {"r²SCAN+rVV10": 0.79, "RPBE": 0.25, "PBEsol": 0.71}, "binding per atom, against lone adatoms": {"r²SCAN+rVV10": 1.57, "RPBE": 1.48, "PBEsol": 1.84}, "binding of the last atom, against a lone adatom": {"r²SCAN+rVV10": 2.75, "RPBE": 2.47, "PBEsol": 3.14}, "energy per atom over the bulk metal": {"r²SCAN+rVV10": 1.61, "RPBE": 1.6, "PBEsol": 1.81}, "binding per atom, against free atoms": {"r²SCAN+rVV10": 5.97, "RPBE": 4.93, "PBEsol": 6.57}, "binding against two clusters, of 2 and 2 atoms": {"r²SCAN+rVV10": 2.31, "RPBE": 2.01, "PBEsol": 2.71}}, "agreement_on_the_sign": {"heaped less flat, for the whole cluster (positive if flat is lower)": "all 3 methods agree", "binding per atom, against lone adatoms": "all 3 methods agree"}, "structures_in_r²SCAN+rVV10": {"surface_cell_ang": [[11.4, 0.0], [-4.37, 10.52]], "flat": {"shape": "planar", "raised_atoms": 0, "distances_between_neighbours_ang": [2.34, 2.35, 2.4, 2.4], "each_atom's_nearest_in_the_slab_ang": ["O 1.99", "O 2.08", "O 2.09", "O 1.98"], "heights_over_the_clean_slab's_highest_atom_but_H_ang": [1.08, 1.06, 1.04, 1.0], "largest_move_of_a_slab_atom_but_H_ang": 0.61, "bader_charge_e": 1.5, "atoms'_Hirshfeld_moments_muB": [0.8, 0.7, 0.7, 0.7], "moment_of_the_cell_muB": 2.3, "work_function_eV": 5.27, "binding_within_the_cluster_lifted_off_and_frozen_eV": 13.36, "binding_of_that_frozen_cluster_to_the_slab_eV": 10.51, "distance_to_its_periodic_image_ang": 8.1, "atoms_from_its_middle_ang": ["Ir 0.12 -1.67 0.04", "Ir -1.67 -0.16 0.01", "Ir 1.67 0.16 0.00", "Ir -0.13 1.67 -0.04"], "nearest_slab_atoms_ang": ["O 0.29 3.40 -0.92", "O -0.29 -3.36 -0.91", "O -2.94 -1.52 -0.93", "O 2.94 1.54 -0.94", "Ir 1.30 -0.86 -2.32", "Ir -1.28 0.89 -2.31", "O 0.68 1.01 -2.67", "O -0.67 -0.98 -2.61", "O -3.31 0.80 -2.16", "O 3.33 -0.75 -2.25", "Ir 1.75 2.62 -2.22", "Ir -1.75 -2.60 -2.22", "O -1.98 2.80 -2.24", "O 1.99 -2.75 -2.18"]}, "heaped": {"shape": "three-dimensional", "raised_atoms": 1, "distances_between_neighbours_ang": [2.34, 2.4, 2.43, 2.47, 2.54], "each_atom's_nearest_in_the_slab_ang": ["O 1.98", "O 2.01", "O 1.96", "O 3.79"], "heights_over_the_clean_slab's_highest_atom_but_H_ang": [1.07, 0.95, 1.07, 2.46], "largest_move_of_a_slab_atom_but_H_ang": 0.4, "bader_charge_e": 1.29, "atoms'_Hirshfeld_moments_muB": [-0.3, 0.2, -0.1, 0.7], "moment_of_the_cell_muB": 0.4, "work_function_eV": 4.99, "binding_within_the_cluster_lifted_off_and_frozen_eV": 12.32, "binding_of_that_frozen_cluster_to_the_slab_eV": 10.76, "distance_to_its_periodic_image_ang": 7.8, "atoms_from_its_middle_ang": ["Ir 0.14 -1.35 -0.32", "Ir -1.82 0.08 -0.44", "Ir 1.78 0.50 -0.32", "Ir -0.09 0.77 1.07"], "nearest_slab_atoms_ang": ["O 2.71 1.95 -1.27", "O -0.52 -2.94 -1.29", "O -3.14 -1.17 -1.30", "Ir -1.55 1.22 -2.60", "Ir 1.07 -0.51 -2.61", "O 3.10 -0.40 -2.44", "O -0.89 -0.64 -2.98", "O 0.40 1.39 -2.64", "O -3.56 1.14 -2.60", "O 1.76 -2.40 -2.64", "Ir -1.97 -2.25 -2.59", "Ir 4.18 1.23 -2.53", "Ir 1.49 3.01 -2.55"]}}, "lone_adatom": {"binding_against_the_free_atom_eV": {"r²SCAN+rVV10": 4.4, "RPBE": 3.45, "PBEsol": 4.73}, "in_r²SCAN+rVV10": {"each_atom's_nearest_in_the_slab_ang": ["O 1.91"], "heights_over_the_clean_slab's_highest_atom_but_H_ang": [0.95], "largest_move_of_a_slab_atom_but_H_ang": 0.56, "bader_charge_e": 0.43, "atoms'_Hirshfeld_moments_muB": [1.2], "moment_of_the_cell_muB": 0.1, "work_function_eV": 5.6}}, "free_atom's_unpaired_electrons": {"r²SCAN+rVV10": 3.0, "RPBE": 3.0, "PBEsol": 3.0}, "bulk_metal_cohesive_energy_eV": {"r²SCAN+rVV10": 7.58, "RPBE": 6.53, "PBEsol": 8.38}, "clean_slab_in_r²SCAN+rVV10": {"work_function_eV": 6.09}, "other_runs": "Those of the lone adatom, the clean slab and the other references are in this pair's record of two atoms, and each smaller cluster's in its own.", "notes_on_the_results": {"doubts": ["Under the lone adatom, a slab atom over 4.5 Å away moved by 0.6 Å, so its energy may include a change of the surface itself.", "Under the flat cluster, a slab atom over 4.5 Å away moved by 0.5 Å, so its energy may include a change of the surface itself."]}, "run_times": ["relaxations with a learned potential, and not DFT, 5 runs (112 atoms): 1 to 21 s each on one shared H100.", "search for a cluster's structures on the learned potential PET-MAD-S v1.6.0 (112 atoms): 669 s on 8 vCPUs (AMD EPYC).", "search for a cluster's structures on the learned potential PET-OMat-S v1.0.0 (112 atoms): 746 s on 8 vCPUs (AMD EPYC).", "r²SCAN+rVV10 points of a first look at a cluster, in the DFT code, 10 runs (112 atoms): 164 to 737 s each on 16 vCPUs (AMD EPYC, AMD EPYC 9755, Intel Xeon, Intel Xeon 6975P-C).", "r²SCAN+rVV10 points of a first look at a cluster (first steps chosen on PET-MAD-S v1.6.0, corrected to them), in the DFT code, 4 runs (112 atoms): 377 to 908 s each on 16 vCPUs (AMD EPYC, Intel Xeon, Intel Xeon 6975P-C).", "r²SCAN+rVV10 points of a first look at a cluster (first steps chosen on PET-OMat-S v1.0.0, corrected to them), in the DFT code, 5 runs (112 atoms): 276 to 841 s each on 16 vCPUs (AMD EPYC 9755, Intel Xeon, Intel Xeon 6975P-C).", "r²SCAN+rVV10 points that relax a cluster (first steps chosen on PET-MAD-S v1.6.0, corrected to them), in the DFT code, 2 runs (112 atoms): 343 to 956 s each on 16 vCPUs (Intel Xeon).", "r²SCAN+rVV10 points that relax a cluster (first steps chosen on PET-OMat-S v1.0.0, corrected to them), in the DFT code (112 atoms): 1,126 s on 16 vCPUs (Intel Xeon).", "r²SCAN+rVV10 points that relax a cluster, in the DFT code, 2 runs (112 atoms): 1,161 to 1,307 s each on 16 vCPUs (AMD EPYC, Intel Xeon).", "r²SCAN+rVV10 points that relax a cluster, with the search for lower states (first steps chosen on PET-OMat-S v1.0.0, corrected to them), in the DFT code (112 atoms): 2,853 s on 32 vCPUs (AMD EPYC 9755).", "r²SCAN+rVV10 points that relax a cluster, with the search for lower states (first steps chosen on PET-MAD-S v1.6.0, corrected to them), in the DFT code (112 atoms): 2,052 s on 32 vCPUs (Intel Xeon).", "RPBE points that relax a cluster, with the search for lower states (first steps chosen on PET-OMat-S v1.0.0, corrected to them), in the DFT code (112 atoms): 1,046 s on 32 vCPUs (Intel Xeon).", "PBEsol points that relax a cluster, with the search for lower states (first steps chosen on PET-OMat-S v1.0.0, corrected to them), in the DFT code (112 atoms): 1,920 s on 32 vCPUs (Intel Xeon).", "r²SCAN+rVV10 single points of a cluster lifted off its slab, with the search for lower states, in the DFT code, 2 runs (4 atoms): 588 to 1,731 s each on 8 vCPUs (Intel Xeon).", "RPBE points that relax a cluster, with the search for lower states (first steps chosen on PET-MAD-S v1.6.0, corrected to them), in the DFT code (112 atoms): 636 s on 32 vCPUs (AMD EPYC).", "PBEsol points that relax a cluster, with the search for lower states (first steps chosen on PET-MAD-S v1.6.0, corrected to them), in the DFT code (112 atoms): 526 s on 32 vCPUs (AMD EPYC)."]}